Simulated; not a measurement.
{"subject": "Diffusion of N as an interstitial along the Σ5 (210)[001] symmetric tilt boundary of Al3Sc (L12)", "series": ["Interstitials diffusing along the Σ5 (210)[001] symmetric tilt boundary of Al3Sc (L12), in which the moving element changes", "Diffusion of N as an interstitial along grain boundaries of Al3Sc (L12), in which the boundary changes"], "method": "Plane-wave PAW r²SCAN, at a cutoff of 510 eV, with no spin–orbit coupling, zero-point energy, tunnelling or entropy. The periodic cell has 168 sites and one defect, 9.1 Å from its images. Its size is fixed, as are the atoms at its second boundary, 13.2 Å away. The perfect crystal's cell has 108 sites, and meshes that are about as dense. A learned potential proposed the defect's forms and the hops between them, some of several atoms at once, within about 4.5 Å of the boundary. An optimiser of ours then relaxed on r²SCAN's forces the forms that might be lowest, and the forms and saddles of the lowest routes, aiming at 0.03 eV/Å, on 3 k-points and with a Gaussian smearing of 0.25 eV. Those runs had no spin. Hops in which atoms pass from site to site in a ring round the cell, or that take an antisite about half its width from the rest of the defect, were left out. Each relaxed hop was traced from end to end, in steps that move no atom by more than about 1 Å, so a short one may have no points but its ends and its top. No frequencies were calculated. Each energy is a single point on 18 k-points, with a search for lower electronic states, extrapolated from a smearing of 0.15 eV. There the program solves a few k-points and interpolates to the rest, and the search's trials take a coarser mesh. The other methods are such single points on r²SCAN's deciding structures, on 18 k-points, scaled to their own volume of Al3Sc: PBEsol (480 eV, lengths × 0.9961) and RPBE (480 eV, lengths × 1.0128). Lengths, charges and moments are r²SCAN's. A route is a chain of hops that carries N on without end, at least partly along the named direction, and its migration barrier is its highest point over that defect's lowest form. Each migration barrier counts from the lowest state in its own cell, so where the boundary binds the mover it can have a higher one than the crystal and still carry more.", "known_errors": "In random cases without a gap, a second search, twice as hard and on another potential, changed the easiest direction's value by 0.03 eV on average (2% of the mean value), and by over 0.1 eV in 4 of 32, and the other direction's by 0.02 eV on average (1% of the mean value), and by over 0.1 eV in 3 of 32. In tests, mostly of metals' grain boundaries, a new search in a cell of about twice the area changed the easiest direction's value by 0.15 eV on average (8% of the mean value), and by over 0.1 eV in 7 of 12, and the other direction's by 0.13 eV on average (6% of the mean value), and by over 0.1 eV in 3 of 11. One ordered boundary or interface at 0 K isn't a real one, which is more disordered and has many routes.", "lab_check": "Too few measurements could be compared to pass or fail our migration barriers in conducting compounds. The mean error of r²SCAN was 1.56 eV for 3 loosely measured activation energies of guests in films of TiN (205% of their size, with all of ours too high). Such measurements disagree widely, and a film may have open gaps between its grains.", "clean_boundary": {"method": "r²SCAN", "crystal": "L12", "sigma": 5, "disorientation_deg": 36.87, "energy_J_m2": 0.9, "excess_volume_A": 0.41, "work_of_separation_J_m2": 2.28, "roomiest_hole_radius_A": 2.34, "roomiest_hole_radius_in_the_bulk_A": 2.04, "repeat_in_coincidence_cells": 1, "found_by": "A search of 1,721 trials on interatomic potentials, ranked by the learned PET-MAD, varied the grains' slide, the boundary's number of atoms and its repeat, at the crystal's composition. r²SCAN relaxed the lowest candidates, and this is the lowest of those that ended soundly, or the simplest that ties with it. Another form lies within 3% of its energy."}, "in_the_perfect_crystal": [{"defect": "N as an interstitial", "searched": {"PET-MAD": {"starts": 25, "forms": 2, "paths": 14}, "r²SCAN": {"forms": 2, "paths": 2}}, "forms": [{"form": "A", "N": {"neighbours_A": {"Al": [2.02, 2.02, 2.02, 2.02], "Sc": [2.16, 2.16]}, "next_atom_beyond_those_A": 3.56, "Voronoi_volume_A3": 8.8, "Bader_charge_e": -2.69}, "over_the_lowest_form_eV": {"r²SCAN": 0.0}}, {"form": "B", "N": {"neighbours_A": {"Al": [1.83, 1.83, 1.84], "Sc": [2.06]}, "next_atom_beyond_those_A": 3.17, "Voronoi_volume_A3": 10.4, "Bader_charge_e": -2.44}, "over_the_lowest_form_eV": {"r²SCAN": 0.7}}], "main_hops": [{"hop": 1, "between_forms": ["B", "B"], "atoms_that_move_A": [["N", 1.68]], "N_at_the_top": {"neighbours_A": {"Al": [1.81, 1.81]}, "next_atom_beyond_those_A": 2.07, "Voronoi_volume_A3": 9.7, "Bader_charge_e": -2.6}, "top_over_its_two_ends_eV": {"r²SCAN": [0.22, 0.22]}, "top_over_the_lowest_form_eV": {"r²SCAN": 0.92}}, {"hop": 2, "between_forms": ["A", "B"], "atoms_that_move_A": [["N", 1.89]], "N_at_the_top": {"neighbours_A": {"Al": [1.79, 1.79]}, "next_atom_beyond_those_A": 2.12, "Voronoi_volume_A3": 10.3, "Bader_charge_e": -2.35}, "top_over_its_two_ends_eV": {"r²SCAN": [1.06, 0.36]}, "top_over_the_lowest_form_eV": {"r²SCAN": 1.06}}], "lowest_route_in_any_direction": {"hops_in_a_repeat": 3, "repeat_A": 4.09, "highest_hop": 2, "migration_barrier_eV": {"r²SCAN": 1.06, "PBEsol": 1.1, "RPBE": 0.9}}}], "at_the_boundary": [{"defect": "N as an interstitial", "searched": {"PET-MAD": {"starts": 75, "forms": 21, "paths": 439}, "r²SCAN": {"forms": 7, "paths": 8, "further_tops_looked_at": 14}}, "forms": [{"form": "A", "N": {"height_A": 1.19, "neighbours_A": {"Al": [1.93, 1.93, 1.94], "Sc": [2.17, 2.18]}, "next_atom_beyond_those_A": 3.36, "Voronoi_volume_A3": 10.9}, "over_the_lowest_form_eV": {"r²SCAN": 0.0}}, {"form": "B", "N": {"height_A": 0.46, "neighbours_A": {"Al": [1.86, 1.86, 1.91], "Sc": [2.29, 2.29]}, "next_atom_beyond_those_A": 3.24, "Voronoi_volume_A3": 10.6}, "over_the_lowest_form_eV": {"r²SCAN": 0.02}}, {"form": "C", "N": {"height_A": 0.69, "neighbours_A": {"Al": [1.86, 1.95, 2.02], "Sc": [2.23, 2.23]}, "next_atom_beyond_those_A": 2.88, "Voronoi_volume_A3": 10.2}, "over_the_lowest_form_eV": {"r²SCAN": 0.51}}, {"form": "D", "N": {"height_A": 1.32, "neighbours_A": {"Al": [1.84, 1.85, 1.89], "Sc": [2.09]}, "next_atom_beyond_those_A": 3.19, "Voronoi_volume_A3": 11.6}, "over_the_lowest_form_eV": {"r²SCAN": 0.54}}, {"form": "E", "N": {"height_A": 1.02, "neighbours_A": {"Al": [1.83, 1.85, 1.98], "Sc": [2.15]}, "next_atom_beyond_those_A": 2.56, "Voronoi_volume_A3": 10.7}, "over_the_lowest_form_eV": {"r²SCAN": 0.73}}], "main_hops": [{"hop": 1, "between_forms": ["E", "A"], "atoms_that_move_A": [["N", 1.05]], "N_at_the_top": {"height_A": 1.11, "neighbours_A": {"Al": [1.83, 1.86]}, "next_atom_beyond_those_A": 2.11, "Voronoi_volume_A3": 11.0}, "top_over_its_two_ends_eV": {"r²SCAN": [0.11, 0.84]}, "top_over_the_lowest_form_eV": {"r²SCAN": 0.84}}, {"hop": 2, "between_forms": ["B", "E"], "atoms_that_move_A": [["N", 1.95]], "N_at_the_top": {"height_A": 0.19, "neighbours_A": {"Al": [1.84, 1.9, 1.98], "Sc": [2.12]}, "next_atom_beyond_those_A": 2.49, "Voronoi_volume_A3": 11.6}, "top_over_its_two_ends_eV": {"r²SCAN": [0.89, 0.19]}, "top_over_the_lowest_form_eV": {"r²SCAN": 0.92}}, {"hop": 3, "between_forms": ["C", "B"], "atoms_that_move_A": [["N", 1.67]], "N_at_the_top": {"height_A": 0.9, "neighbours_A": {"Al": [1.92, 2.03, 2.24], "Sc": [2.17, 2.17]}, "next_atom_beyond_those_A": 2.59, "Voronoi_volume_A3": 10.1}, "top_over_its_two_ends_eV": {"r²SCAN": [0.43, 0.91]}, "top_over_the_lowest_form_eV": {"r²SCAN": 0.93}}, {"hop": 4, "between_forms": ["D", "B"], "atoms_that_move_A": [["N", 2.83]], "N_at_the_top": {"height_A": 0.88, "neighbours_A": {"Al": [1.84, 1.87, 1.97], "Sc": [2.25]}, "next_atom_beyond_those_A": 2.6, "Voronoi_volume_A3": 11.3}, "top_over_its_two_ends_eV": {"r²SCAN": [0.45, 0.97]}, "top_over_the_lowest_form_eV": {"r²SCAN": 0.99}}, {"hop": 5, "between_forms": ["C", "D"], "atoms_that_move_A": [["N", 1.52]], "N_at_the_top": {"height_A": 0.83, "neighbours_A": {"Al": [1.88, 1.97, 2.15, 2.35], "Sc": [2.16]}, "next_atom_beyond_those_A": 2.88, "Voronoi_volume_A3": 11.6}, "top_over_its_two_ends_eV": {"r²SCAN": [0.57, 0.54]}, "top_over_the_lowest_form_eV": {"r²SCAN": 1.08}}], "lowest_route_along_[001]": {"hops_in_a_repeat": 4, "repeat_A": {"[001]": 4.09, "[1-20]": 0.0}, "highest_hop": 2, "migration_barrier_eV": {"r²SCAN": 0.92, "PBEsol": 0.85, "RPBE": 0.77}}, "lowest_route_along_[1-20]": {"hops_in_a_repeat": 6, "repeat_A": {"[001]": 0.0, "[1-20]": 9.14}, "highest_hop": 5, "migration_barrier_eV": {"r²SCAN": 1.08, "PBEsol": 0.93, "RPBE": 0.93}}}], "result": {"in the perfect crystal": {"migration_barrier_eV": {"r²SCAN": 1.06, "PBEsol": 1.1, "RPBE": 0.9}}, "along [001]": {"migration_barrier_eV": {"r²SCAN": 0.92, "PBEsol": 0.85, "RPBE": 0.77}}, "along [1-20]": {"migration_barrier_eV": {"r²SCAN": 1.08, "PBEsol": 0.93, "RPBE": 0.93}}, "segregation_energy_eV_negative_if_bound": {"r²SCAN": -0.75, "PBEsol": -0.63, "RPBE": -0.7}, "easiest_top_over_the_lowest_state_in_the_perfect_crystal_eV": {"r²SCAN": 0.17, "PBEsol": 0.22, "RPBE": 0.07}, "easiest_direction_less_the_perfect_crystal_eV": {"r²SCAN": -0.15, "PBEsol": -0.25, "RPBE": -0.13}, "agreement": "The methods agree on the sign. In r²SCAN, PBEsol and RPBE the migration barrier is lower along the boundary. They span 0.12 eV, or 48% of the largest.", "with_the_segregation_energy_counted": {"about": "That difference plus the segregation energy is the change in the activation energy of the flux that this defect carries, while it's dilute and in equilibrium with the perfect crystal. A strongly bound one soon fills its sites, and then gains less. Another defect may carry more.", "easiest_direction_less_the_perfect_crystal_eV": {"r²SCAN": -0.9, "PBEsol": -0.88, "RPBE": -0.83}, "agreement": "The methods agree on the sign. In r²SCAN, PBEsol and RPBE that flux has a lower activation energy along the boundary. They span 0.07 eV, or 8% of the largest."}, "log10_rates": {"about": "The common logarithm of (kT/h) exp(−E/kT), per second, with that migration barrier as E. The prefactor is assumed, and entropies and correlation are left out, so it may be off by a few powers of ten. It's for a defect that is already there.", "at_100_C": {"easiest direction": {"r²SCAN": 0.5, "PBEsol": 1.4, "RPBE": 2.5, "spread": 2.0}, "perfect crystal": {"r²SCAN": -1.4, "PBEsol": -2.0, "RPBE": 0.7, "spread": 2.7}}, "at_400_C": {"easiest direction": {"r²SCAN": 6.3, "PBEsol": 6.8, "RPBE": 7.4, "spread": 1.1}, "perfect crystal": {"r²SCAN": 5.2, "PBEsol": 4.9, "RPBE": 6.4, "spread": 1.5}}}}, "structures": {"of": "N as an interstitial, at the boundary, relaxed in r²SCAN", "cell_A": [[12.2598, 0.0, 0.0], [0.0, 9.1379, 0.0], [0.0, 0.0, 26.415]], "boundary_at_z_A": 13.21, "symbols": "Al Sc Al Al Al Al Sc Al Al Sc Al Al Al Al Sc Al Al Sc Al Al Al Al Sc Al Al Al Sc Al Al Sc Al Al Al Al Sc Al Al Al Sc Al Al Sc Al Al Al Al Sc Al Al Sc Al Al Al Al Sc Al Al Sc Al Al Al Al Sc Al Al Al Sc Al Al Sc Al Al Al Al Sc Al Al Sc Al Al Al Al Sc Al Al Al Sc Al Al Sc Al Al Al Al Sc Al Al Sc Al Al Al Al Sc Al Al Sc Al Al Al Al Sc Al Al Al Sc Al Al Sc Al Al Al Al Sc Al Al Sc Al Al Al Al Sc Al Al Al Sc Al Al Sc Al Al Al Al Sc Al Al Sc Al Al Al Al Sc Al Al Sc Al Al Al Al Sc Al Al Al Sc Al Al Sc Al Al N", "lowest_form_A": [[2.04, 1.54, 0.22], [0.0, 8.48, 0.87], [2.04, 4.02, 1.26], [0.0, 2.27, 1.93], [0.0, 6.84, 24.49], [2.04, 8.59, 25.15], [0.0, 3.91, 25.54], [2.04, 6.11, 26.2], [6.13, 1.54, 0.22], [4.09, 8.48, 0.87], [6.13, 4.02, 1.26], [4.09, 2.27, 1.93], [4.09, 6.84, 24.49], [6.13, 8.59, 25.15], [4.09, 3.91, 25.54], [6.13, 6.11, 26.2], [10.22, 1.54, 0.22], [8.17, 8.48, 0.87], [10.22, 4.02, 1.26], [8.17, 2.27, 1.93], [8.17, 6.84, 24.49], [10.22, 8.59, 25.15], [8.17, 3.91, 25.54], [10.22, 6.11, 26.2], [2.05, 6.93, 2.25], [2.05, 0.47, 2.86], [0.0, 5.04, 2.97], [0.0, 7.8, 3.82], [2.05, 3.21, 3.88], [-0.0, 1.4, 4.73], [2.04, 5.94, 4.81], [2.04, 8.7, 5.64], [-0.0, 4.13, 5.7], [2.05, 2.31, 6.59], [0.0, 6.87, 6.61], [0.0, 0.49, 7.44], [2.05, 5.04, 7.55], [2.06, 7.8, 8.37], [0.0, 3.2, 8.43], [2.06, 1.42, 9.29], [-0.0, 5.91, 9.38], [-0.0, 8.72, 10.13], [2.05, 4.13, 10.34], [2.02, 6.81, 10.96], [-0.0, 2.45, 11.27], [1.92, 0.54, 11.97], [-0.0, 5.27, 12.38], [2.12, 3.09, 12.98], [2.12, 7.55, 13.47], [-0.0, 0.54, 14.18], [2.06, 5.12, 14.5], [-0.0, 6.84, 15.14], [2.03, 2.21, 15.45], [2.06, 8.66, 16.1], [0.0, 4.11, 16.2], [0.0, 1.34, 17.06], [2.05, 5.92, 17.11], [-0.0, 7.74, 17.95], [2.04, 3.2, 18.03], [2.04, 0.44, 18.87], [-0.0, 5.02, 18.93], [2.04, 6.84, 19.82], [-0.0, 2.28, 19.82], [-0.0, 8.67, 20.71], [2.04, 4.11, 20.77], [2.04, 1.35, 21.61], [-0.0, 5.95, 21.68], [2.04, 7.76, 22.54], [-0.0, 3.22, 22.59], [-0.0, 0.45, 23.44], [2.04, 5.02, 23.56], [2.04, 2.35, 24.16], [6.13, 6.93, 2.25], [6.13, 0.47, 2.86], [4.09, 5.04, 2.97], [4.09, 7.8, 3.82], [6.13, 3.21, 3.88], [4.09, 1.4, 4.74], [6.13, 5.94, 4.81], [6.13, 8.7, 5.65], [4.09, 4.13, 5.7], [6.13, 2.3, 6.6], [4.09, 6.87, 6.6], [4.09, 0.48, 7.5], [6.13, 5.05, 7.56], [6.13, 7.81, 8.4], [4.09, 3.22, 8.46], [6.13, 1.39, 9.32], [4.08, 5.95, 9.38], [4.05, 8.72, 10.25], [6.13, 4.13, 10.35], [6.13, 6.83, 10.95], [4.08, 2.33, 11.27], [6.13, 0.58, 11.94], [4.1, 5.24, 12.33], [6.13, 3.05, 12.99], [6.13, 7.61, 13.43], [4.05, 0.68, 14.05], [6.13, 5.13, 14.48], [4.1, 6.86, 15.16], [6.13, 2.2, 15.45], [6.13, 8.67, 16.07], [4.09, 4.09, 16.19], [4.08, 1.33, 17.03], [6.13, 5.92, 17.11], [4.09, 7.74, 17.97], [6.13, 3.19, 18.02], [6.13, 0.45, 18.86], [4.08, 5.01, 18.92], [6.13, 6.84, 19.82], [4.09, 2.27, 19.82], [4.08, 8.67, 20.72], [6.13, 4.11, 20.77], [6.13, 1.35, 21.61], [4.09, 5.95, 21.68], [6.13, 7.76, 22.54], [4.09, 3.22, 22.59], [4.09, 0.45, 23.44], [6.13, 5.02, 23.56], [6.13, 2.35, 24.16], [10.22, 6.93, 2.25], [10.22, 0.47, 2.86], [8.17, 5.04, 2.97], [8.17, 7.8, 3.82], [10.21, 3.21, 3.88], [8.17, 1.4, 4.74], [10.22, 5.94, 4.81], [10.21, 8.7, 5.64], [8.17, 4.13, 5.7], [10.21, 2.31, 6.59], [8.16, 6.87, 6.6], [8.17, 0.48, 7.5], [10.21, 5.04, 7.55], [10.2, 7.8, 8.37], [8.16, 3.22, 8.46], [10.2, 1.42, 9.29], [8.17, 5.95, 9.38], [8.21, 8.72, 10.25], [10.2, 4.13, 10.34], [10.24, 6.81, 10.96], [8.17, 2.33, 11.26], [10.34, 0.54, 11.97], [8.16, 5.24, 12.33], [10.14, 3.09, 12.98], [10.14, 7.55, 13.47], [8.21, 0.68, 14.05], [10.2, 5.11, 14.5], [8.16, 6.85, 15.16], [10.23, 2.21, 15.45], [10.2, 8.66, 16.1], [8.16, 4.09, 16.19], [8.17, 1.33, 17.03], [10.21, 5.92, 17.11], [8.17, 7.74, 17.97], [10.21, 3.2, 18.03], [10.21, 0.44, 18.87], [8.17, 5.01, 18.92], [10.22, 6.84, 19.82], [8.17, 2.27, 19.82], [8.17, 8.67, 20.71], [10.22, 4.11, 20.77], [10.21, 1.35, 21.61], [8.17, 5.95, 21.68], [10.21, 7.76, 22.54], [8.17, 3.22, 22.59], [8.17, 0.45, 23.44], [10.21, 5.02, 23.56], [10.21, 2.35, 24.16], [-0.0, 0.66, 12.01]], "top_of_the_easiest_route_A": [[2.04, 1.54, 0.22], [0.0, 8.48, 0.87], [2.04, 4.02, 1.26], [0.0, 2.27, 1.93], [0.0, 6.84, 24.49], [2.04, 8.59, 25.15], [0.0, 3.91, 25.54], [2.04, 6.11, 26.2], [6.13, 1.54, 0.22], [4.09, 8.48, 0.87], [6.13, 4.02, 1.26], [4.09, 2.27, 1.93], [4.09, 6.84, 24.49], [6.13, 8.59, 25.15], [4.09, 3.91, 25.54], [6.13, 6.11, 26.2], [10.22, 1.54, 0.22], [8.17, 8.48, 0.87], [10.22, 4.02, 1.26], [8.17, 2.27, 1.93], [8.17, 6.84, 24.49], [10.22, 8.59, 25.15], [8.17, 3.91, 25.54], [10.22, 6.11, 26.2], [2.05, 6.92, 2.25], [2.04, 0.46, 2.86], [0.0, 5.02, 2.97], [0.0, 7.79, 3.83], [2.04, 3.2, 3.88], [0.0, 1.38, 4.75], [2.05, 5.92, 4.81], [2.04, 8.68, 5.66], [0.0, 4.1, 5.7], [2.04, 2.28, 6.61], [0.0, 6.84, 6.6], [0.01, 0.44, 7.52], [2.05, 5.01, 7.56], [2.04, 7.76, 8.42], [0.01, 3.18, 8.46], [2.04, 1.36, 9.32], [0.01, 5.9, 9.38], [0.04, 8.62, 10.32], [2.04, 4.11, 10.36], [2.1, 6.75, 11.06], [-0.02, 2.28, 11.26], [2.08, 0.61, 11.92], [-0.1, 5.14, 12.29], [1.99, 3.02, 12.99], [1.67, 7.8, 13.43], [-0.04, 0.8, 14.08], [2.03, 5.14, 14.42], [-0.09, 6.89, 15.19], [2.04, 2.27, 15.47], [2.03, 8.74, 16.06], [-0.01, 4.15, 16.17], [-0.0, 1.38, 17.04], [2.04, 5.97, 17.05], [-0.0, 7.78, 17.97], [2.04, 3.25, 18.02], [2.04, 0.48, 18.85], [0.0, 5.05, 18.91], [2.05, 6.88, 19.8], [0.0, 2.3, 19.81], [-0.0, 8.7, 20.71], [2.04, 4.14, 20.76], [2.04, 1.37, 21.6], [-0.0, 5.97, 21.67], [2.04, 7.78, 22.53], [-0.0, 3.24, 22.59], [0.0, 0.46, 23.44], [2.04, 5.04, 23.55], [2.04, 2.36, 24.16], [6.13, 6.92, 2.26], [6.13, 0.46, 2.86], [4.09, 5.02, 2.98], [4.09, 7.79, 3.83], [6.13, 3.19, 3.88], [4.08, 1.38, 4.74], [6.13, 5.92, 4.81], [6.13, 8.68, 5.65], [4.09, 4.11, 5.71], [6.13, 2.28, 6.6], [4.09, 6.84, 6.61], [4.09, 0.45, 7.49], [6.14, 5.01, 7.55], [6.14, 7.77, 8.39], [4.09, 3.18, 8.47], [6.14, 1.36, 9.31], [4.09, 5.91, 9.4], [4.09, 8.69, 10.2], [6.16, 4.09, 10.32], [6.12, 6.78, 10.97], [4.11, 2.28, 11.27], [6.13, 0.54, 11.93], [4.15, 5.1, 12.33], [6.18, 3.0, 13.01], [6.24, 7.64, 13.44], [4.12, 0.8, 14.06], [6.14, 5.14, 14.48], [4.08, 6.89, 14.94], [6.14, 2.25, 15.48], [6.12, 8.7, 16.05], [4.1, 4.14, 16.2], [4.08, 1.37, 17.03], [6.12, 5.98, 17.08], [4.08, 7.78, 17.91], [6.13, 3.24, 18.03], [6.12, 0.47, 18.85], [4.08, 5.06, 18.91], [6.12, 6.88, 19.8], [4.08, 2.31, 19.81], [4.08, 8.7, 20.7], [6.12, 4.14, 20.77], [6.12, 1.37, 21.6], [4.08, 5.97, 21.67], [6.12, 7.78, 22.53], [4.08, 3.24, 22.59], [4.08, 0.46, 23.44], [6.12, 5.04, 23.55], [6.13, 2.36, 24.16], [10.22, 6.92, 2.26], [10.22, 0.46, 2.86], [8.18, 5.02, 2.98], [8.18, 7.79, 3.83], [10.22, 3.19, 3.88], [8.18, 1.38, 4.75], [10.22, 5.92, 4.81], [10.22, 8.68, 5.66], [8.17, 4.11, 5.7], [10.23, 2.27, 6.61], [8.18, 6.85, 6.6], [8.18, 0.45, 7.5], [10.22, 5.02, 7.56], [10.23, 7.77, 8.4], [8.18, 3.17, 8.45], [10.23, 1.35, 9.33], [8.17, 5.9, 9.37], [8.17, 8.67, 10.23], [10.2, 4.09, 10.33], [10.2, 6.76, 10.95], [8.18, 2.28, 11.26], [10.21, 0.56, 11.93], [8.16, 5.19, 12.32], [10.19, 3.02, 12.99], [10.21, 7.62, 13.42], [8.19, 0.72, 14.07], [10.18, 5.14, 14.47], [8.19, 6.9, 15.15], [10.2, 2.27, 15.48], [10.21, 8.72, 16.08], [8.16, 4.15, 16.2], [8.16, 1.37, 17.05], [10.21, 5.96, 17.1], [8.17, 7.78, 17.96], [10.21, 3.25, 18.04], [10.21, 0.48, 18.86], [8.16, 5.05, 18.92], [10.21, 6.87, 19.82], [8.17, 2.31, 19.82], [8.17, 8.7, 20.71], [10.22, 4.14, 20.77], [10.21, 1.37, 21.6], [8.17, 5.97, 21.67], [10.21, 7.78, 22.54], [8.17, 3.24, 22.59], [8.17, 0.46, 23.44], [10.21, 5.04, 23.55], [10.22, 2.36, 24.16], [2.93, 6.46, 13.39]]}, "run_times": ["search for forms and paths on the learned potential PET-MAD (169 atoms): 4,028 s on 16 vCPUs (AMD EPYC).", "r²SCAN relaxations of forms, paths and saddles in the DFT code, 27 runs (109 to 169 atoms): 96 to 2,092 s each on 8 vCPUs (AMD EPYC, Intel Xeon).", "search for forms and paths on the learned potential PET-MAD, 12 runs (109 to 169 atoms): 3 to 2,060 s each on 8 vCPUs (AMD EPYC, Intel Xeon).", "r²SCAN single point, with a search for lower electronic states, in the DFT code, 10 runs (169 atoms): 33 to 40 s each on one H100.", "PBEsol stresses of the perfect crystal, for its lattice, in the DFT code (4 atoms): 5 s on 16 vCPUs (AMD EPYC).", "PBEsol single point, with a search for lower electronic states, in the DFT code, 4 runs (169 atoms): 21 to 24 s each on one H100.", "RPBE stresses of the perfect crystal, for its lattice, in the DFT code (4 atoms): 5 s on 16 vCPUs (AMD EPYC).", "RPBE single point, with a search for lower electronic states, in the DFT code, 4 runs (169 atoms): 22 to 27 s each on one H100.", "r²SCAN single point, with a search for lower electronic states, in the DFT code (168 atoms): 1,268 s on 16 vCPUs (Intel Xeon).", "PBEsol single point, with a search for lower electronic states, in the DFT code (168 atoms): 401 s on 16 vCPUs (Intel Xeon).", "RPBE single point, with a search for lower electronic states, in the DFT code (168 atoms): 445 s on 16 vCPUs (AMD EPYC).", "r²SCAN single point, with a search for lower electronic states, in the DFT code, 5 runs (108 to 109 atoms): 318 to 807 s each on 8 vCPUs (AMD EPYC, Intel Xeon).", "PBEsol single point, with a search for lower electronic states, in the DFT code, 3 runs (108 to 109 atoms): 115 to 207 s each on 8 vCPUs (AMD EPYC, Intel Xeon).", "RPBE single point, with a search for lower electronic states, in the DFT code, 3 runs (108 to 109 atoms): 118 to 182 s each on 8 vCPUs (AMD EPYC, Intel Xeon)."]}